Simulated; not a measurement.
{"material": "Fm-3m Ir(110) on Pnma NdRhO₃(100)", "family": "metals on semiconductors and insulators", "design": {"substrate": "NdRhO3", "film": "Ir", "fit": 1}, "method": "One abrupt interface between two stoichiometric slabs in vacuum, at 0 K, with the film strained to the substrate. Indices are on the axes of each space group's standard setting. Each crystal was relaxed beforehand in r²SCAN+rVV10 in VASP. The learned potential PET-MAD ranked its faces and endings, and with D3 chose the arrangement, and but for magnetic metals and some other magnets set the film's thinning and inner displacements and each slab's far face, which DFT holds as they are. r²SCAN+rVV10 in our DFT code (PAW, 480 eV, dipole correction) relaxed up to 6 Å on each side of the interface, and the same atoms of each slab alone, for up to three pairs of endings. The values are those of the pair with the highest work of separation less the cost of its two cuts, which is the potential's less what the bare slabs gain in DFT. Band edges are those of the unstrained bulk crystals in HSE06, plus any spin–orbit shift from r²SCAN in VASP, lined up by the atoms' potentials in each slab's middle, and followed to the interface along any field there.", "check_against_measurements": {"summary": "The barriers were compared with published measurements on 249 pairs, whatever face was measured and with a pair's two barriers related by its measured gap, and were 0.45 eV off for electrons and 0.53 for holes (root mean square), with the largest misses on wide gaps. Their differences between two substrates under one metal beat predicting none, though for electrons only narrowly without the gaps of over 5 eV, but those between two metals on one substrate didn't: they were 0.44 eV off against 0.38, though 70% of those measured at 0.2 eV or more had the right sign. The works were compared with those of 62 pairs, mostly from liquid drops on ceramics or glass and then raised by 28% (the median by which the solid metals' calculated surface energies exceed their liquids' measured surface tensions), and were 0.76 J/m² too high on average, most of all on nitrides, SiC and diamond, and their differences were worse than predicting none (1.04 against 0.54 J/m²). The dipole is unchecked. Where two metals' barriers were calculated to differ by 0.65 eV or more, the measured difference was typically a third of that, so a ranking of metals is the calculation's, and may not hold in real contacts. The 25 electron barriers that were calculated at 0.6 eV or less, with 1.5 eV or more for holes, were 0.5 eV too low on average. About a fifth of the library was added after this comparison: most of its magnets, ordered alloys and semimetals, every crystal of over 24 atoms, and those with Pr, Nd or a noble gas. Eleven electron barriers with those metals, seven of them Cr's, were then 0.77 eV off, or 0.43 without Cr on BN, which was 2.2 eV too low. Three more were stopped unfinished.", "properties": {"electron barrier": {"bar": "missed, with an error in a change of substrate of 0.63 eV, against a bar of 0.40 and 1.31 for predicting no change", "least_change_taken_as_resolved": "0.65 eV"}, "hole barrier": {"bar": "missed, with an error in a change of substrate of 0.80 eV, against a bar of 0.40 and 1.71 for predicting no change", "least_change_taken_as_resolved": "0.8 eV"}}, "failed": {"a barrier's change between two metals on one substrate": "an error of 0.44 eV, against a bar of 0.40 and 0.38 for predicting no change", "work of separation": "an error in a change of 1.04 J/m², against a bar of 0.45 and 0.54 for predicting no change"}}, "known_limit": "Against measurements of liquid metals on crystals with a gap, this method's works of separation did worse than predicting no change. They are those of ideal, clean faces, and can be many times the measured ones, above all on diamond, SiC and nitrides.", "warnings": ["The 4f electrons of Nd are held in the core, as for a trivalent atom, by pslibrary's PAW files with an added f projector that was set by agreement with VASP.", "In real NdRhO₃, 4f levels can lie inside this gap, which may then be narrower, and neither code has them.", "Nothing tests how far the two crystals would react in time, or whether this interface could be grown. Other faces, endings or oxygen contents can give very different values."], "caution": "Some of these results are doubtful; see the notes after them.", "substrate": {"formula": "NdRhO3", "space_group": "Pnma", "lattice_lengths_A": [5.823, 7.769, 5.342], "face": "(100)", "cells_in_the_ending": 1, "outer_planes_before_relaxing": "O₂, NdO at 0.8 Å, Rh₂O at 1.2 Å, Nd at 1.6 Å", "on_the_relaxed_bare_face": "each element's outermost atom lies at a depth of 0.0 Å for O, 0.6 Å for Nd and 1.1 Å for Rh", "hse06_gap_eV": 2.26, "r2scan_rvv10_gap_without_spin_orbit_coupling_eV": 0.92, "spin_orbit_coupling_included": true, "bare_ionisation_energy_eV": 5.63, "bare_electron_affinity_eV": 3.37}, "film": {"formula": "Ir", "space_group": "Fm-3m", "lattice_lengths_A": [3.833, 3.833, 3.833], "face": "(110)", "cells_in_the_ending": 1, "outer_planes_before_relaxing": "Ir, Ir at 1.4 Å, Ir at 2.7 Å", "note": "The lattice lengths are the unstrained crystal's, and the bare levels the strained film's.", "bare_work_function_eV": 5.13}, "fit": "4 cells of Ir(110) on 1 of NdRhO₃(100), with [1-10] along [001], in 41.5 Å² and 116 atoms; the film is strained by +1.4% and −1.4% in the plane and +0.1% along its normal", "values": {"electron_barrier_eV": 1.13, "hole_barrier_eV": 1.13, "work_of_separation_J_per_m2": 3.14, "shortest_distance_across_A": 1.92, "interface_dipole_eV": 0.63}, "standard_errors": {}, "definitions": {"electron_barrier_eV": "The substrate's conduction edge less the Fermi level.", "hole_barrier_eV": "The Fermi level less the substrate's valence edge.", "work_of_separation_J_per_m2": "The energy to part the interface into two relaxed slabs, with the film still strained.", "shortest_distance_across_A": "The shortest distance between an atom of the substrate and one of the film.", "interface_dipole_eV": "How far joining raises the film's levels against the substrate's, from where a common vacuum level puts them."}, "search": ["the learned potential PET-MAD, with D3's dispersion, relaxed 32 placings of 2 pairs of endings, and has a work of separation of 2.92 J/m² for this one", "NdRhO₃ ends, before relaxing and in one cell of its face, in O₂, NdO at 0.8 Å, Rh₂O at 1.2 Å, Nd at 1.6 Å", "the potential has no spin, and was given La in place of Nd"], "other_endings": ["in the same DFT with NdRhO₃ ending in O, O at 0.6 Å, NdO at 1.4 Å, Rh₂O at 1.8 Å (the cut goes through a plane of O₂, and leaves it partly filled, with O), which ranks 0.20 J/m² behind: electron barrier 1.28 eV, hole barrier 0.98 eV, dipole −0.25 eV and work of separation 3.08 J/m², with a bare ionisation energy of 6.36 eV for NdRhO₃ and Ir–O nearest across (its joined cell's furthest atom, of O, moved 1.83 Å; less sure, for charge in r²SCAN's own bands, a rearranged joined cell, a rearranged bare slab and the start of a reaction or of mixing)"], "bonding": "shortest distance across 1.92 Å (Ir–O, the film's atom first); contacts within 1.17 times their covalent radii and 0.7 Å of both atoms' shortest: Ir–O 7.2 per nm² at 1.92–2.14 Å, Ir–Rh 4.8 per nm² at 2.61–2.67 Å, Ir–Nd 2.4 per nm² at 3.29 Å", "structure": {"cell_A": [[5.342, 0.0, 0.0], [0.0, 7.769, 0.0], [0.0, 0.0, 48.0]], "symbols": "O O Nd O Rh Rh O Nd O O O O Nd O Rh Rh O Nd O O O O Nd O Rh Rh O Nd O O O O Nd O Rh Rh O Nd O O O O Nd O Rh Rh O Nd O O O O Nd O Rh Rh O Nd O O O O Nd O Rh Rh O Nd O O O O Nd O Rh Rh O Nd O O Ir Ir Ir Ir Ir Ir Ir Ir Ir Ir Ir Ir Ir Ir Ir Ir Ir Ir Ir Ir Ir Ir Ir Ir Ir Ir Ir Ir Ir Ir Ir Ir Ir Ir Ir Ir", "substrate_atoms": 80, "positions_from_the_learned_potential_A": [[4.45, 3.74, 6.51], [4.45, 0.14, 6.51], [0.07, 5.82, 7.09], [2.32, 1.94, 7.33], [2.85, 0.08, 7.62], [2.84, 3.8, 7.62], [3.18, 5.82, 7.66], [5.3, 1.94, 7.77], [1.02, 4.24, 8.7], [1.03, 7.4, 8.7], [3.64, 3.56, 9.44], [3.65, 0.32, 9.44], [2.53, 5.83, 10.05], [0.54, 1.94, 10.17], [0.02, 0.0, 10.46], [0.02, 3.87, 10.47], [4.81, 5.82, 10.66], [2.77, 1.94, 10.94], [1.68, 4.29, 11.67], [1.68, 7.36, 11.67], [4.36, 3.48, 12.3], [4.36, 0.41, 12.3], [0.13, 5.83, 12.99], [2.08, 1.94, 13.25], [2.67, 0.0, 13.44], [2.67, 3.88, 13.44], [3.26, 5.83, 13.63], [5.21, 1.94, 13.89], [0.99, 4.29, 14.58], [0.99, 7.36, 14.58], [3.66, 3.48, 15.21], [3.66, 0.41, 15.21], [2.54, 5.83, 15.9], [0.59, 1.94, 16.16], [0.0, 0.0, 16.35], [0.0, 3.88, 16.35], [4.76, 5.83, 16.55], [2.81, 1.94, 16.8], [1.68, 4.29, 17.49], [1.68, 7.36, 17.49], [4.36, 3.48, 18.12], [4.36, 0.41, 18.12], [0.13, 5.83, 18.82], [2.08, 1.94, 19.07], [2.67, 0.0, 19.26], [2.67, 3.88, 19.26], [3.26, 5.83, 19.46], [5.21, 1.94, 19.71], [0.99, 4.29, 20.4], [0.99, 7.36, 20.4], [3.66, 3.48, 21.03], [3.66, 0.41, 21.03], [2.54, 5.83, 21.73], [0.59, 1.94, 21.98], [0.0, 0.0, 22.17], [0.0, 3.88, 22.17], [4.76, 5.83, 22.37], [2.81, 1.94, 22.62], [1.68, 4.29, 23.32], [1.68, 7.36, 23.32], [4.35, 3.51, 23.95], [4.35, 0.38, 23.95], [0.1, 5.83, 24.7], [2.09, 1.94, 25.01], [2.63, 7.74, 25.1], [2.63, 3.91, 25.11], [3.18, 5.82, 25.35], [5.16, 1.96, 25.59], [0.99, 4.24, 26.24], [0.99, 7.41, 26.25], [3.56, 3.57, 26.98], [3.57, 0.27, 26.93], [2.43, 5.77, 27.65], [0.24, 1.94, 27.93], [5.15, 7.73, 28.26], [5.1, 3.87, 28.41], [4.6, 5.86, 28.86], [2.59, 1.88, 28.29], [1.58, 4.05, 29.19], [1.6, 7.55, 29.07], [4.47, 6.97, 41.49], [0.46, 5.03, 40.3], [4.46, 6.97, 38.9], [0.46, 5.03, 37.53], [4.46, 6.97, 36.21], [0.45, 5.02, 34.86], [4.46, 6.99, 33.41], [0.45, 5.06, 32.15], [4.48, 6.9, 30.68], [4.47, 3.08, 41.49], [0.46, 1.14, 40.3], [4.46, 3.08, 38.9], [0.46, 1.14, 37.53], [4.46, 3.08, 36.21], [0.46, 1.14, 34.85], [4.46, 3.07, 33.47], [0.44, 1.16, 32.07], [4.46, 3.12, 30.81], [1.8, 6.97, 41.49], [3.13, 5.03, 40.3], [1.79, 6.97, 38.9], [3.13, 5.03, 37.53], [1.79, 6.97, 36.21], [3.13, 5.02, 34.85], [1.79, 6.98, 33.49], [3.14, 5.05, 32.11], [1.8, 6.94, 30.9], [1.8, 3.08, 41.49], [3.13, 1.14, 40.3], [1.79, 3.08, 38.9], [3.13, 1.14, 37.53], [1.79, 3.08, 36.21], [3.13, 1.13, 34.85], [1.79, 3.08, 33.49], [3.14, 1.16, 32.02], [1.78, 3.13, 30.92]], "relaxed_positions_A": [[4.45, 3.74, 6.51], [4.45, 0.14, 6.51], [0.07, 5.82, 7.09], [2.32, 1.94, 7.33], [2.85, 0.08, 7.62], [2.84, 3.8, 7.62], [3.18, 5.82, 7.66], [5.3, 1.94, 7.77], [1.02, 4.24, 8.7], [1.03, 7.4, 8.7], [3.64, 3.56, 9.44], [3.65, 0.32, 9.44], [2.53, 5.83, 10.05], [0.54, 1.94, 10.17], [0.02, 0.0, 10.46], [0.02, 3.87, 10.47], [4.81, 5.82, 10.66], [2.77, 1.94, 10.94], [1.68, 4.29, 11.67], [1.68, 7.36, 11.67], [4.36, 3.48, 12.3], [4.36, 0.41, 12.3], [0.13, 5.83, 12.99], [2.08, 1.94, 13.25], [2.67, 0.0, 13.44], [2.67, 3.88, 13.44], [3.26, 5.83, 13.63], [5.21, 1.94, 13.89], [0.99, 4.29, 14.58], [0.99, 7.36, 14.58], [3.66, 3.48, 15.21], [3.66, 0.41, 15.21], [2.54, 5.83, 15.9], [0.59, 1.94, 16.16], [0.0, 0.0, 16.35], [0.0, 3.88, 16.35], [4.76, 5.83, 16.55], [2.81, 1.94, 16.8], [1.68, 4.29, 17.49], [1.68, 7.36, 17.49], [4.36, 3.48, 18.12], [4.36, 0.41, 18.12], [0.13, 5.83, 18.82], [2.08, 1.94, 19.07], [2.67, 0.0, 19.26], [2.67, 3.88, 19.26], [3.26, 5.83, 19.46], [5.21, 1.94, 19.71], [0.99, 4.29, 20.4], [0.99, 7.36, 20.4], [3.66, 3.48, 21.03], [3.66, 0.41, 21.03], [2.54, 5.83, 21.73], [0.59, 1.94, 21.98], [0.0, 0.0, 22.17], [0.0, 3.88, 22.17], [4.76, 5.83, 22.37], [2.81, 1.94, 22.62], [1.68, 4.29, 23.32], [1.68, 7.36, 23.32], [4.34, 3.48, 23.94], [4.35, 0.41, 23.94], [0.13, 5.82, 24.64], [2.06, 1.93, 24.91], [2.64, 7.75, 25.08], [2.63, 3.89, 25.08], [3.24, 5.82, 25.31], [5.18, 1.96, 25.55], [0.96, 4.28, 26.23], [0.98, 7.35, 26.22], [3.59, 3.49, 26.91], [3.62, 0.33, 26.86], [2.49, 5.74, 27.53], [0.41, 1.94, 27.83], [5.25, 7.71, 28.12], [5.19, 3.87, 28.27], [4.63, 5.87, 28.75], [2.69, 1.86, 28.28], [1.63, 4.06, 29.07], [1.67, 7.49, 28.93], [4.48, 7.03, 41.37], [0.47, 5.09, 40.18], [4.48, 7.03, 38.78], [0.47, 5.09, 37.4], [4.48, 7.03, 36.08], [0.47, 5.09, 34.73], [4.48, 7.04, 33.32], [0.46, 5.11, 32.03], [4.5, 6.98, 30.57], [4.48, 3.15, 41.37], [0.47, 1.2, 40.18], [4.48, 3.15, 38.78], [0.47, 1.2, 37.4], [4.48, 3.15, 36.08], [0.47, 1.2, 34.72], [4.47, 3.14, 33.36], [0.46, 1.21, 31.95], [4.5, 3.17, 30.7], [1.81, 7.03, 41.37], [3.14, 5.09, 40.18], [1.81, 7.03, 38.78], [3.14, 5.09, 37.4], [1.81, 7.03, 36.08], [3.14, 5.09, 34.73], [1.8, 7.04, 33.36], [3.16, 5.1, 32.0], [1.81, 6.99, 30.78], [1.81, 3.15, 41.37], [3.14, 1.2, 40.18], [1.81, 3.15, 38.78], [3.14, 1.2, 37.4], [1.81, 3.15, 36.08], [3.14, 1.2, 34.71], [1.8, 3.15, 33.37], [3.16, 1.21, 31.93], [1.8, 3.18, 30.8]], "largest_force_eV_per_A": 0.079}, "notes_on_the_results": {"warnings": ["Alone, the slab of NdRhO₃ has states deep in its gap, as a face that isn't fully reconstructed does. Its bare levels, the dipole and the work may therefore be far from a real surface's, and so may the line-up where the crystals hardly bond."]}, "run_times": ["structure search with the learned potential PET-MAD and D3 (116 atoms): 211 s on 16 vCPUs (AMD EPYC).", "r²SCAN+rVV10 potentials and edges of a bulk crystal in our DFT code (20 atoms): 7 s on 16 vCPUs (AMD EPYC).", "HSE06 band edges of a bulk crystal in our DFT code (20 atoms): 101 s on 60 vCPUs (Intel Xeon).", "r²SCAN+rVV10 relaxation of a slab in our DFT code, 5 runs (36 to 116 atoms): 31 to 798 s each on 16 vCPUs (AMD EPYC, Intel Xeon).", "r²SCAN+rVV10 single point of a slab in our DFT code, 5 runs (36 to 116 atoms): 46 to 440 s each on 16 vCPUs (AMD EPYC, Intel Xeon)."]}